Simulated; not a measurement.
{"reaction": "Ru(CH2CHCH2)2 + CH4 → RuH(CH2CHCH2)2(CH3)", "what": "Oxidative addition in the gas: the metal inserts into the C–H bond of CH4.", "abbreviations": {"CH2CHCH2": "allyl"}, "about": "One reaction of two uncharged molecules in the gas. The first is a precursor for atomic layer or chemical vapour deposition, a fragment of one or the product of its earlier exchanges, and the other a co-reactant, etchant, by-product or radical that it may meet. Such reactions run where doses overlap, and are only analogues of those on a surface. The reaction was listed by rule, so the same pair may react faster in another way, and its molecules may never have been made. Each is taken as a monomer, though some, such as BH3 and many of Al's, dimerise. Formulas show which atoms are joined, and no multiple bonds.", "method": {"program": "PySCF 2.15.1, in Gaussian basis sets with density fitting. Elements beyond Kr have scalar-relativistic core potentials, and lighter ones no relativity.", "search": "The learned potential OrbMol-v2 searched each molecule's shapes, conformers and spins. It sought the path from random guesses with the bonds half made, and by drawing the free molecules together, and followed each saddle down on both sides. Isomers of one complex are taken to interconvert freely.", "structures": "The lowest few forms of each molecule and the lowest path's saddles were relaxed in ωB97X-D3(BJ), in def2-TZVP with def2-SVP on C and H. So were that path's intermediates, and the reactants' complex and the deepest one where the potential binds them by over 34 kJ/mol, in one whole spin. That functional also gave the harmonic vibrations (by finite differences), the dipoles, the Mayer bond orders and the Hirshfeld charges, whose free atoms are spherical, spin-restricted Hartree–Fock ones.", "energies": "Single points on those structures in def2-TZVPD, with no counterpoise correction. ωB97M-V is the main method, and each molecule has the spin that is lowest in it. Open shells are unrestricted, and so is a singlet saddle, pair's complex or molecule with a partly filled d shell, where ωB97X-D3(BJ) finds that lower. Those states were tested for stability only in that functional, from which the others start. The d⁰ molecules of Cr, Ru and Os were tested too, unless a doubt says otherwise, but are taken as open shells only where all four functionals prefer that by 8 kJ/mol or more, since exact exchange favours it. Other singlet molecules are restricted and untested. r²SCAN has no exact exchange, and usually puts barriers too low. Spin–orbit coupling is left out, but for the levels of free O, OH and halogen atoms, which are from separate first-order PBE0 runs in our DFT code.", "CCSD(T)": "On restricted Hartree–Fock orbitals with a frozen core, in def2-TZVPP, plus MP2's change on going to def2-QZVPP. It isn't extrapolated to a complete basis. Transition metals' outer s and p shells, and the d shells of Ga to Br and In to I, are correlated in these valence bases with no counterpoise correction, which overbinds their saddles and complexes (by up to 26 kJ/mol, or 39%, in a few tests in MP2).", "thermal_terms": "Ideal gases at 1 bar, of rigid rotors with unscaled harmonic vibrations, each in one conformer. The entropy of modes under about 100 cm⁻¹ is damped by Grimme's formula. All the methods share these terms.", "rates": "Transition-state theory from the free reactants over each saddle, with Eckart's tunnelling. That is in series with their meeting, as hard spheres 5 Å across, and with the products' parting, by detailed balance with such a meeting (or for a single product, with its falling apart at kT/h). They're forward rates, in the limit of high pressure, with any complex in a steady state. An error of 10 kJ/mol changes one eightfold at 300 °C. The shared entropies' error can be tenfold too, and isn't in the spread."}, "known_errors": ["Against measurements on small molecules, ωB97M-V missed three of our five marks. Its reaction enthalpies are off by 7 kJ/mol on average (8%) in 27 cases with no transition metal, which passed, and by 20 (24%) in 14 with one, which missed. Its 16 rates of abstraction are off threefold on average, which passed. Its 12 other rates are off twentyfold, and their changes between like cases by 106%, which missed. The worst are its only two of transition metals: Ti(NMe2)4 with NH3 is ten million times too slow, for no known reason, and Fe(CO)4 with H2, which changes spin, 20,000 times too fast. Its 20 activation energies are off by 7 kJ/mol (42%), which missed. In that order CCSD(T), which lacks that Ti case, is off by 6%, 16%, elevenfold, eightfold and 21%. Four more cases have no calculated rate. Nearly all the rates are of silanes and germanes, and none is of Mo, W, Ru, Rh or Ir, nor of an exchange between centres, a silylation, an addition to an oxo or a transfer of O.", "In 47 random cases with a rate, most of them small, a separate search from other random starts gave one over ten times higher in 1 (2%), by 300,000 times, and over ten times lower in 2.", "DFT refines only the potential's lowest saddle for a stage, unless that fails. "], "molecules": {"Ru(CH2CHCH2)2": {"spin": "singlet", "other_spins_over_it_kJ_mol": {"triplet": {"ωB97M-V": 5.4, "PW6B95-D3(BJ)": 14.0, "PBE0-D3(BJ)": 3.5, "r²SCAN-D4": 4.9}}, "charges_e": ["Ru +0.36"], "dipole_D": 0.32, "symmetry_number": 2}, "CH4": {"spin": "singlet", "reacting_bonds": ["C–H 1.10 Å, order 1.00"], "dipole_D": 0.0, "symmetry_number": 12}, "RuH(CH2CHCH2)2(CH3)": {"spin": "singlet", "reacting_bonds": ["Ru–C 2.05 Å, order 1.05", "Ru–H 1.59 Å, order 0.72"], "charges_e": ["Ru +0.36"], "dipole_D": 1.38, "symmetry_number": 1}}, "the_parted_bond_in_the_product": "C–H 2.47 Å, order 0.02", "reaction_enthalpy_at_298_K_kJ_mol": {"ωB97M-V": -4.7, "PW6B95-D3(BJ)": 4.9, "PBE0-D3(BJ)": -5.4, "r²SCAN-D4": -15.1, "CCSD(T)": -15.4, "range": "20.3 kJ/mol, 223% of their mean size", "signs": "differ"}, "of_which_zero_point_kJ_mol": 6.3, "reaction_entropy_at_298_K_J_mol_K": -149.2, "ωB97M-V_reaction_free_energy_at_1_bar_kJ_mol": {"100 °C": 51.1, "200 °C": 66.0, "300 °C": 80.6, "400 °C": 95.0}, "paths": [{"whole_spin": "singlet", "tries": 232, "path": "The lowest found. A lower one may exist.", "stages": [{"no_barrier": "On the potential the free reactants can fall together into an intermediate with both the old and the new bonds with no barrier. ωB97X-D3(BJ) single points at 20 places on that approach, from +64 to -39 kJ/mol over those molecules in their lowest spins, show none over 4 kJ/mol, though one between two of them wouldn't show, and that functional and basis tend to bind more than ωB97M-V does."}, {"saddle_between": "an intermediate with both the old and the new bonds and the product, by descents on the potential, whose saddle is like this one", "imaginary_mode_cm-1": "697i", "enthalpy_over_the_free_reactants_at_298_K_kJ_mol": {"ωB97M-V": 27.0, "PW6B95-D3(BJ)": 33.9, "PBE0-D3(BJ)": 20.1, "r²SCAN-D4": 9.4, "CCSD(T)": 10.7, "range": "24.5 kJ/mol, 121% of their mean size", "signs": "agree"}, "of_which_zero_point_kJ_mol": 2.5, "entropy_at_298_K_J_mol_K": -147.8, "parting": ["C–H 1.62 Å, order 0.32"], "forming": ["Ru–C 2.13 Å, order 0.73", "Ru–H 1.57 Å, order 0.66"], "charge_on_the_first_reactants_atoms_e": 0.1, "structure_Å": "Ru 0.00 0.00 0.00; C -1.24 -1.77 -0.28; H -1.94 -1.77 -1.12; H -1.67 -2.03 0.69; C 0.13 -2.04 -0.53; H 0.50 -2.24 -1.54; C 1.00 -1.76 0.57; H 2.08 -1.80 0.40; H 0.71 -2.09 1.57; C 0.86 1.97 0.19; H 0.29 2.54 -0.55; H 0.96 2.46 1.17; C 1.87 1.10 -0.26; H 2.70 0.81 0.40; C 1.60 0.35 -1.43; H 2.30 -0.42 -1.76; H 1.03 0.83 -2.25; C -1.70 0.70 1.08; H -2.17 1.10 0.15; H -0.26 0.10 1.54; H -2.40 -0.02 1.52; H -1.59 1.55 1.78"}], "lowest_complexes_found": [{"what": "the reactants' complex", "enthalpy_over_the_free_reactants_at_298_K_kJ_mol": {"ωB97M-V": -29.4, "PW6B95-D3(BJ)": -26.7, "PBE0-D3(BJ)": -31.5, "r²SCAN-D4": -35.3, "range": "8.6 kJ/mol, 28% of their mean size", "signs": "agree"}, "entropy_at_298_K_J_mol_K": -128.1, "parting": ["C–H 1.12 Å, order 0.88"], "forming": ["Ru–C 2.56 Å, order 0.21", "Ru–H 2.04 Å, order 0.12"], "charge_on_the_first_reactants_atoms_e": -0.06}]}], "rates": {"°C": [100, 200, 300, 400], "log10_rate_constant_cm3_per_molecule_and_s": {"ωB97M-V": [-17.8, -16.8, -16.1, -15.6], "PW6B95-D3(BJ)": [-18.7, -17.6, -16.8, -16.2], "PBE0-D3(BJ)": [-16.8, -16.0, -15.5, -15.1], "r²SCAN-D4": [-15.3, -14.9, -14.5, -14.3], "CCSD(T)": [-15.5, -15.0, -14.6, -14.4], "range": [3.4, 2.7, 2.3, 1.9]}, "ωB97M-V_log10_chance_per_collision": [-8.5, -7.6, -7.0, -6.5], "ωB97M-V_limited_at_300_°C_by": "a saddle", "ωB97M-V_tunnelling_factor_at_the_highest_saddle": [1.4, 1.2, 1.2, 1.1]}, "doubts": ["A single product has to lose its energy in collisions, so at a reactor's low pressure the rate can be far lower, or the product may fall apart in another way.", "Some of these results are doubtful; see the notes after them."], "notes_on_the_results": {"doubts": ["In ωB97X-D3(BJ) RuH(CH2CHCH2)2(CH3) has a singlet form at least 39 kJ/mol lower, in which a new C–H bond has formed, so it may not last."]}, "run_times": ["search over shapes, conformers and spins, with the learned potential OrbMol-v2, 3 runs (5 to 22 atoms): 9 to 220 s each on 4 vCPUs (AMD EPYC, Intel Xeon).", "ωB97X-D3(BJ) relaxations and vibrations, and single points in four functionals, in PySCF, 2 runs (17 to 22 atoms): 1,658 to 1,688 s each on 8 vCPUs (Intel Xeon).", "ωB97X-D3(BJ) relaxations and vibrations, and single points in four functionals, in PySCF (5 atoms): 15 s on 4 vCPUs (AMD EPYC).", "search for a reaction's path, with the learned potential OrbMol-v2, 2 runs (22 atoms): 810 to 841 s each on 16 vCPUs (AMD EPYC).", "ωB97X-D3(BJ) single points along a path, in PySCF (22 atoms): 436 s on 8 vCPUs (AMD EPYC).", "ωB97X-D3(BJ) saddle search and vibrations, and single points in four functionals, in PySCF (22 atoms): 1,427 s on 8 vCPUs (AMD EPYC).", "ωB97X-D3(BJ) relaxation of a complex, its vibrations, and single points in four functionals, in PySCF (22 atoms): 1,429 s on 8 vCPUs (AMD EPYC).", "CCSD(T) in a triple-zeta basis, and MP2 in that and a quadruple-zeta one, in PySCF, 3 runs (17 to 22 atoms): 2,769 to 8,986 s each on 32 vCPUs (AMD EPYC).", "CCSD(T) in a triple-zeta basis, and MP2 in that and a quadruple-zeta one, in PySCF (5 atoms): 7 s on 4 vCPUs (AMD EPYC)."]}